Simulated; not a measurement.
{"material": "I4₁md TaAs(001) on P4₂/mnm SnO₂(100)", "family": "metals on semiconductors and insulators", "design": {"substrate": "SnO2", "film": "TaAs", "fit": 1}, "method": "One abrupt interface between two stoichiometric slabs in vacuum, at 0 K, with the film strained to the substrate. The bulk runs that line the slabs up are on that build too, but HSE06's edges are from an earlier one, and keep the places that they have there against the middle of r²SCAN+rVV10's gap. Indices are on the axes of each space group's standard setting. Each crystal was relaxed beforehand in r²SCAN+rVV10 in VASP. The learned potential PET-MAD ranked its faces and endings, and with D3 chose the arrangement, and but for magnetic metals and some other magnets set the film's thinning and inner displacements and each slab's far face, which DFT holds as they are. On earlier builds of our DFT code (PAW, 480 eV, dipole correction), r²SCAN+rVV10 first relaxed up to 6 Å on each side of the interface, and the same atoms of each slab alone, for up to three pairs of endings. The reported pair is the one that then had the highest work of separation less the cost of its two cuts, which is the potential's less what the bare slabs gain in DFT. The (001) of TaAs is cut with its metal outermost. Wherever its bare slab's outer plane isn't yet wholly of As, the method starts that slab again with its outer bilayer slid and turned over, so that each Ta lies over an atom of As in the next bilayer, and each As over one of Ta. The film is then joined to the substrate again. PET-MAD, with D3, tries 48 placings of the two relaxed slabs as rigid bodies, and r²SCAN+rVV10 relaxes the best. That cell ends 1.62 J/m² above the first, so the first is reported. In the reported joined cell, TaAs's outer plane is still wholly of Ta. The other bare slab is the search's own, and may not be its lowest. Band edges are those of the unstrained bulk crystals in HSE06, plus any spin–orbit shift, lined up by the atoms' potentials in each slab's middle, and followed to the interface along any field there. The spin–orbit shifts of SnO₂ are from r²SCAN in VASP.", "check_against_measurements": {"summary": "The barriers were compared with published measurements on 249 pairs, whatever face was measured and with a pair's two barriers related by its measured gap, and were 0.45 eV off for electrons and 0.53 for holes (root mean square), with the largest misses on wide gaps. Their differences between two substrates under one metal beat predicting none, though for electrons only narrowly without the gaps of over 5 eV, but those between two metals on one substrate didn't: they were 0.44 eV off against 0.38, though 70% of those measured at 0.2 eV or more had the right sign. The works were compared with those of 62 pairs, mostly from liquid drops on ceramics or glass and then raised by 28% (the median by which the solid metals' calculated surface energies exceed their liquids' measured surface tensions), and were 0.76 J/m² too high on average, most of all on nitrides, SiC and diamond, and their differences were worse than predicting none (1.04 against 0.54 J/m²). The dipole is unchecked. Where two metals' barriers were calculated to differ by 0.65 eV or more, the measured difference was typically a third of that, so a ranking of metals is the calculation's, and may not hold in real contacts. The 25 electron barriers that were calculated at 0.6 eV or less, with 1.5 eV or more for holes, were 0.5 eV too low on average. About a fifth of the library was added after this comparison: most of its magnets, ordered alloys and semimetals, every crystal of over 24 atoms, and those with Pr, Nd or a noble gas. Eleven electron barriers with those metals, seven of them Cr's, were then 0.77 eV off, or 0.43 without Cr on BN, which was 2.2 eV too low. Three more were stopped unfinished.", "properties": {"electron barrier": {"bar": "missed, with an error in a change of substrate of 0.63 eV, against a bar of 0.40 and 1.31 for predicting no change", "least_change_taken_as_resolved": "0.65 eV"}, "hole barrier": {"bar": "missed, with an error in a change of substrate of 0.80 eV, against a bar of 0.40 and 1.71 for predicting no change", "least_change_taken_as_resolved": "0.8 eV"}}, "failed": {"a barrier's change between two metals on one substrate": "an error of 0.44 eV, against a bar of 0.40 and 0.38 for predicting no change", "work of separation": "an error in a change of 1.04 J/m², against a bar of 0.45 and 0.54 for predicting no change"}}, "known_limit": "Against measurements of liquid metals on crystals with a gap, this method's works of separation did worse than predicting no change. They are those of ideal, clean faces, and can be many times the measured ones, above all on diamond, SiC and nitrides.", "warnings": ["Nothing tests how far the two crystals would react in time, or whether this interface could be grown. Other faces, endings or oxygen contents can give very different values."], "caution": "Some of these results are doubtful; see the notes after them.", "substrate": {"formula": "SnO2", "space_group": "P4_2/mnm", "lattice_lengths_A": [4.752, 4.752, 3.205], "face": "(100)", "cells_in_the_ending": 1, "outer_planes_before_relaxing": "O, Sn at 0.9 Å, O at 1.8 Å, O at 2.4 Å", "on_the_relaxed_bare_face": "each element's outermost atom lies at a depth of 0.0 Å for O and 1.0 Å for Sn", "hse06_gap_eV": 2.85, "r2scan_rvv10_gap_without_spin_orbit_coupling_eV": 1.76, "spin_orbit_coupling_included": true, "bare_ionisation_energy_eV": 9.24, "bare_electron_affinity_eV": 6.39}, "film": {"formula": "TaAs", "space_group": "I4_1md", "lattice_lengths_A": [3.437, 3.437, 11.67], "face": "(001)", "cells_in_the_ending": 1, "outer_planes_before_relaxing": "Ta, As at 1.0 Å, Ta at 2.9 Å", "on_the_relaxed_bare_face": "each element's outermost atom lies at a depth of 0.0 Å for As and 1.1 Å for Ta", "note": "The lattice lengths are the unstrained crystal's, and the bare levels the strained film's.", "bare_work_function_eV": 4.29}, "fit": "4 cells of TaAs(001) on 3 of SnO₂(100), with [1-10] along [010], in 45.7 Å² and 104 atoms; the film is strained by −1.1% and −2.2% in the plane and +1.7% along its normal", "values": {"electron_barrier_eV": -0.43, "hole_barrier_eV": 3.29, "work_of_separation_J_per_m2": 2.07, "shortest_distance_across_A": 1.89, "interface_dipole_eV": -1.67}, "standard_errors": {"electron_barrier_eV": 0.43, "hole_barrier_eV": 0.43, "interface_dipole_eV": 0.43}, "definitions": {"electron_barrier_eV": "The substrate's conduction edge less the Fermi level.", "hole_barrier_eV": "The Fermi level less the substrate's valence edge.", "work_of_separation_J_per_m2": "The energy to part the interface into two relaxed slabs, with the film still strained.", "shortest_distance_across_A": "The shortest distance between an atom of the substrate and one of the film.", "interface_dipole_eV": "How far joining raises the film's levels against the substrate's, from where a common vacuum level puts them.", "standard_errors": "Rough allowances for tied endings, a field in a slab, charge in r²SCAN's bands or a semimetal's gap on the k-mesh. They aren't statistical, and leave out the method's own error."}, "search": ["the learned potential PET-MAD, with D3's dispersion, relaxed 32 placings, and has a work of separation of 4.41 J/m² for this one, against its own bare slabs", "SnO₂ ends, before relaxing and in one cell of its face, in O, Sn at 0.9 Å, O at 1.8 Å, O at 2.4 Å", "TaAs ends, before relaxing and in one cell of its face, in Ta, As at 1.0 Å, Ta at 2.9 Å"], "other_endings": [], "bonding": "shortest distance across 1.89 Å (Ta–O, the film's atom first); contacts within 1.17 times their covalent radii and 0.7 Å of both atoms' shortest: Ta–O 13.1 per nm² at 1.89–2.21 Å", "structure": {"cell_A": [[0.0, 4.752, 0.0], [-9.614, 0.0, 0.0], [0.0, 0.0, 43.2]], "symbols": "O Sn O O Sn O O Sn O O Sn O O Sn O O Sn O O Sn O O Sn O O Sn O O Sn O O Sn O O Sn O O Sn O O Sn O O Sn O O Sn O O Sn O O Sn O O Sn O O Sn O O Sn O O Sn O O Sn O O Sn O As Ta As Ta As Ta As Ta As Ta As Ta As Ta As Ta As Ta As Ta As Ta As Ta As Ta As Ta As Ta As Ta", "substrate_atoms": 72, "positions_from_the_learned_potential_A": [[-6.41, 1.73, 6.52], [-4.81, 2.32, 7.56], [-6.41, 3.43, 8.42], [-4.81, 0.97, 9.08], [-6.41, 0.01, 9.96], [-4.81, 3.82, 10.87], [-6.41, 1.45, 11.42], [-4.81, 2.38, 12.33], [-6.41, 3.3, 13.26], [-4.81, 0.92, 13.79], [-6.41, 0.0, 14.71], [-4.81, 3.83, 15.63], [-6.41, 1.45, 16.16], [-4.81, 2.38, 17.08], [-6.41, 3.3, 18.01], [-4.81, 0.92, 18.54], [-6.41, 0.0, 19.46], [-4.82, 3.86, 20.45], [-6.41, 1.48, 20.91], [-4.81, 2.36, 21.84], [-6.42, 3.18, 22.9], [-4.81, 0.79, 23.21], [-6.39, 0.02, 24.2], [-4.42, 2.87, 25.36], [-3.21, 1.73, 6.52], [-1.6, 2.32, 7.56], [-3.2, 3.43, 8.42], [-1.6, 0.97, 9.08], [-3.21, 0.01, 9.96], [-1.6, 3.82, 10.87], [-3.2, 1.45, 11.42], [-1.6, 2.38, 12.33], [-3.2, 3.3, 13.26], [-1.6, 0.92, 13.79], [-3.2, 0.0, 14.71], [-1.6, 3.83, 15.63], [-3.2, 1.45, 16.16], [-1.6, 2.38, 17.08], [-3.2, 3.3, 18.01], [-1.6, 0.92, 18.54], [-3.2, 0.0, 19.46], [-1.6, 3.86, 20.42], [-3.21, 1.49, 20.89], [-1.61, 2.37, 21.81], [-3.2, 3.23, 22.83], [-1.62, 0.82, 23.16], [-3.2, 4.69, 24.24], [-1.85, 2.83, 25.4], [-0.0, 1.73, 6.52], [-8.01, 2.32, 7.56], [-9.61, 3.43, 8.42], [-8.01, 0.97, 9.08], [-0.0, 0.01, 9.96], [-8.01, 3.82, 10.87], [-9.61, 1.45, 11.42], [-8.01, 2.38, 12.33], [0.0, 3.3, 13.26], [-8.01, 0.92, 13.79], [0.0, 0.0, 14.71], [-8.01, 3.83, 15.63], [0.0, 1.45, 16.16], [-8.01, 2.38, 17.08], [0.0, 3.3, 18.01], [-8.01, 0.92, 18.54], [0.0, 0.0, 19.46], [-8.01, 3.87, 20.43], [-9.6, 1.47, 20.91], [-8.01, 2.38, 21.81], [-9.61, 3.23, 22.81], [-7.97, 0.83, 23.22], [-0.01, 0.09, 24.11], [-8.77, 2.57, 25.44], [-9.05, 0.35, 36.67], [-9.04, 2.73, 35.7], [-0.63, 3.92, 33.68], [-0.63, 1.55, 32.67], [-1.84, 0.36, 30.72], [-1.83, 2.74, 29.69], [-0.68, 1.4, 27.77], [-0.52, 3.75, 26.64], [-4.24, 0.35, 36.67], [-4.24, 2.73, 35.7], [-5.44, 3.92, 33.68], [-5.44, 1.55, 32.67], [-6.64, 0.36, 30.73], [-6.63, 2.73, 29.75], [-5.45, 1.57, 27.78], [-5.37, 3.92, 26.8], [-1.83, 2.73, 36.67], [-1.83, 0.35, 35.7], [-3.03, 1.55, 33.68], [-3.03, 3.92, 32.67], [-4.22, 2.74, 30.71], [-4.24, 0.36, 29.73], [-2.98, 4.1, 27.78], [-3.11, 1.79, 26.51], [-6.64, 2.73, 36.67], [-6.64, 0.35, 35.7], [-7.84, 1.55, 33.68], [-7.84, 3.92, 32.67], [-9.05, 2.73, 30.71], [-9.05, 0.36, 29.74], [-7.78, 3.94, 27.81], [-7.92, 1.6, 26.83]], "relaxed_positions_A": [[-6.41, 1.73, 6.52], [-4.81, 2.32, 7.56], [-6.41, 3.43, 8.42], [-4.81, 0.97, 9.08], [-6.41, 0.01, 9.96], [-4.81, 3.82, 10.87], [-6.41, 1.45, 11.42], [-4.81, 2.38, 12.33], [-6.41, 3.3, 13.26], [-4.81, 0.92, 13.79], [-6.41, 0.0, 14.71], [-4.81, 3.83, 15.63], [-6.41, 1.45, 16.16], [-4.81, 2.38, 17.08], [-6.41, 3.3, 18.01], [-4.81, 0.92, 18.54], [-6.41, 0.0, 19.46], [-4.81, 3.85, 20.43], [-6.41, 1.48, 20.89], [-4.8, 2.35, 21.84], [-6.42, 3.18, 22.88], [-4.81, 0.77, 23.18], [-6.39, 0.02, 24.18], [-4.49, 2.74, 25.4], [-3.21, 1.73, 6.52], [-1.6, 2.32, 7.56], [-3.2, 3.43, 8.42], [-1.6, 0.97, 9.08], [-3.21, 0.01, 9.96], [-1.6, 3.82, 10.87], [-3.2, 1.45, 11.42], [-1.6, 2.38, 12.33], [-3.2, 3.3, 13.26], [-1.6, 0.92, 13.79], [-3.2, 0.0, 14.71], [-1.6, 3.83, 15.63], [-3.2, 1.45, 16.16], [-1.6, 2.38, 17.08], [-3.2, 3.3, 18.01], [-1.6, 0.92, 18.54], [-3.2, 0.0, 19.46], [-1.6, 3.85, 20.4], [-3.21, 1.49, 20.88], [-1.6, 2.38, 21.82], [-3.2, 3.23, 22.83], [-1.61, 0.81, 23.12], [-3.18, 4.71, 24.27], [-1.86, 2.69, 25.44], [-0.0, 1.73, 6.52], [-8.01, 2.32, 7.56], [-9.61, 3.43, 8.42], [-8.01, 0.97, 9.08], [-0.0, 0.01, 9.96], [-8.01, 3.82, 10.87], [-9.61, 1.45, 11.42], [-8.01, 2.38, 12.33], [0.0, 3.3, 13.26], [-8.01, 0.92, 13.79], [0.0, 0.0, 14.71], [-8.01, 3.83, 15.63], [0.0, 1.45, 16.16], [-8.01, 2.38, 17.08], [0.0, 3.3, 18.01], [-8.01, 0.92, 18.54], [0.0, 0.0, 19.46], [-8.01, 3.86, 20.41], [-9.61, 1.48, 20.88], [-8.02, 2.38, 21.81], [-9.61, 3.25, 22.79], [-8.0, 0.81, 23.19], [-0.03, 0.1, 24.16], [-8.75, 2.47, 25.43], [-9.05, 0.28, 36.78], [-9.04, 2.66, 35.8], [-0.63, 3.85, 33.78], [-0.63, 1.48, 32.77], [-1.83, 0.29, 30.8], [-1.84, 2.66, 29.75], [-0.67, 1.29, 27.82], [-0.56, 3.63, 26.66], [-4.24, 0.28, 36.78], [-4.24, 2.66, 35.8], [-5.44, 3.85, 33.78], [-5.44, 1.48, 32.77], [-6.64, 0.29, 30.81], [-6.64, 2.66, 29.82], [-5.49, 1.45, 27.84], [-5.35, 3.8, 26.82], [-1.84, 2.66, 36.78], [-1.83, 0.28, 35.8], [-3.03, 1.48, 33.78], [-3.03, 3.85, 32.77], [-4.23, 2.67, 30.79], [-4.24, 0.3, 29.79], [-3.0, 4.03, 27.81], [-3.13, 1.67, 26.62], [-6.64, 2.66, 36.78], [-6.64, 0.28, 35.8], [-7.84, 1.48, 33.78], [-7.84, 3.85, 32.77], [-9.05, 2.66, 30.8], [-9.04, 0.28, 29.81], [-7.79, 3.86, 27.85], [-7.94, 1.52, 26.85]], "largest_force_eV_per_A": 0.065}, "notes_on_the_results": {"warnings": ["The Fermi level has reached r²SCAN's own conduction band, whose carriers hold it back, so the barriers are less sure. The edges are read just behind the relaxed atoms.", "A negative barrier's size isn't reliable, since the edges were corrected after the charge had settled, and the k-mesh misses the band's extremum. It means that there is little or no barrier, and that the other is about the gap.", "TaAs has few states at its Fermi level, which its faces, strain or doping can therefore move, and it's calculated without spin–orbit coupling.", "The joined cell has rearranged, moving an atom of O in SnO₂ by 1.6 Å, and another search could end elsewhere.", "The crystals have begun to react or mix, and the values include that. These atoms have lost at least half of their shortest bonds to their own crystal, and are bonded to the other: 3 O of SnO₂ (from Sn to Ta).", "Alone, the slab of TaAs has rearranged, moving an atom of Ta by 2.1 Å. Its bare levels are that slab's, and the work is measured against it.", "The new slab is one more start, and not a search of the face's reconstructions, and the second joined cell is one more placing. A lower joined cell would have a higher work, and could have another line-up and dipole. The comparison with measurements had each search's own bare slabs and joined cell, so it doesn't test a work that is found this way."]}, "run_times": ["structure search with the learned potential PET-MAD and D3 (104 atoms): 161 s on 16 vCPUs (Intel Xeon).", "r²SCAN+rVV10 potentials and edges of a bulk crystal in our DFT code (6 atoms): 6 s on 16 vCPUs (Intel Xeon).", "HSE06 band edges of a bulk crystal in our DFT code (6 atoms): 5 s on 16 vCPUs (AMD EPYC).", "r²SCAN+rVV10 relaxation of a slab in our DFT code, 3 runs (32 to 104 atoms): 49 to 272 s each on 16 vCPUs (AMD EPYC).", "r²SCAN+rVV10 single point of a slab in our DFT code (104 atoms): 235 s on 60 vCPUs (AMD EPYC).", "r²SCAN+rVV10 single point of a slab in our DFT code, 2 runs (32 to 72 atoms): 65 to 164 s each on 16 vCPUs (AMD EPYC).", "r²SCAN+rVV10 single point of a slab in our DFT code, 3 runs (72 to 104 atoms): 73 to 228 s each on 32 vCPUs (AMD EPYC).", "r²SCAN+rVV10 single point of a slab in our DFT code, 2 runs (32 atoms): 65 to 88 s each on 16 vCPUs (AMD EPYC).", "potentials and band edges of a bulk crystal in our DFT code, in r²SCAN+rVV10 (6 atoms): 7 s on 16 vCPUs (AMD EPYC).", "r²SCAN+rVV10 relaxation of a slab in our DFT code (32 atoms): 96 s on 8 vCPUs (AMD EPYC).", "search of a film's placings with the learned potential PET-MAD and D3 (104 atoms): 58 s on 16 vCPUs (AMD EPYC).", "r²SCAN+rVV10 relaxation of a slab in our DFT code (104 atoms): 223 s on 16 vCPUs (AMD EPYC).", "HSE06 band edges of SnO₂, at listed points and over the zone, in our DFT code (6 atoms): 7 s on 16 vCPUs (AMD EPYC)."]}